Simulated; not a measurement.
{"title": "As (adatom) + P (top layer) → As (top layer) + P (adatom), on InP(110)", "sort": "incorporation of an adatom", "process": "epitaxy on InP from the vapour, or its doping, pretreatment or contamination", "equation": "As (adatom) + P (top layer) → As (top layer) + P (adatom)", "surface": "InP(110): unreconstructed, and the face of cleavage rather than the usual one of growth. It is clean.", "series": [{"series": "incorporation of an adatom, as the dopant changes (its sublattice: anion sites; crystal: InP; face: (110); cover: none)", "what_changes": "the dopant", "here": "As"}, {"series": "incorporation of an adatom, as the crystal changes (dopant: As; its sublattice: anion sites; face: (110); cover: none)", "what_changes": "the crystal", "here": "InP"}], "method": {"slab": "The slab has 5 atomic layers, and was built at the bulk's r²SCAN+rVV10 lattice constants. Its lowest layer is held, as is the underside's ending of H. The top's reconstruction and cover were chosen, and weren't tested against others. For this record DFT relaxed all but the 24 held atoms of the slab's 73 (In₃₀AsP₃₀H₁₂), in a periodic cell of 12.49 by 11.77 Å at 90° (1.47 nm²) that is 25 Å high. Any DFT that went into making the slab beforehand, as for its lattice constants, was done in our DFT code, another plane-wave PAW code.", "dft": "Plane-wave PAW DFT in VASP 6.6.1, with a cutoff of 500 eV, a 2×2 mesh of k-points shifted from Γ by 0.5 and 0.5 of a step, Gaussian smearing of 0.02 eV and a dipole correction. The PAW datasets are VASP's As_d, H_GW, In_d and P_h, whose projectors are applied in real space on slabs. Structures were converged on r²SCAN+rVV10's own forces, to 0.03 eV/Å unless a doubt says otherwise, by our optimiser, in which a learned potential only chooses the next point. Each energy is then a single point from a fresh start, with its total moment held at a whole number. Where a closed shell on a slab had orbitals that polarise easily, or a narrow gap, a start with opposed moments was tried too, and a triplet if that won, if the gap was narrow or, in r²SCAN+rVV10, if one atom had filled and empty levels close together. A molecule with a small gap was tried at other total moments. Other methods began from r²SCAN+rVV10's moments, and on a slab kept an open shell's total. The lowest state is given, and that search can miss a lower one. The values in HSE06-D3(BJ), rev-vdW-DF2 and RPBE are such single points on r²SCAN+rVV10's structures, and not those methods' own minima or saddles. RPBE has no dispersion term, so can put a state that dispersion binds, as it does a large adsorbed molecule, far too high. Short launches in RPBE start each run, seed its spins, and print the charges of r²SCAN+rVV10's orbitals, which they then hold still. Their energies and forces, of which VASP can warn, aren't used.", "search": "Where a state's sites or forms were searched, that was done with the potential PET-MAD (PET-MAD-S 1.6, learned from r²SCAN without spin), with D3(BJ) added. DFT relaxed the lowest few, and its lowest is given, passing over any that were seen to have split or swapped atoms. A lower form may exist."}, "known_errors": ["This sort of energy hasn't been checked against measurements. These checks, and any counts of repeated searches, are from calculations in our DFT code, another code. On our DFT code's structures for 81 cases, VASP's barriers and energies differed from that code's by a mean 0.016 eV in r²SCAN+rVV10 (1.4% of their mean size), by 0.009 eV or less in HSE06-D3(BJ) and RPBE (under 1%), and by 0.031 eV in rev-vdW-DF2 (3%). In the 38 quickest of 64 cases that were repeated whole, r²SCAN+rVV10's values differed by a median 0.013 eV (1%). But three of those searches ended with another path or site, and had values up to fourfold, or 1.5 eV, apart.", "In our DFT code, a finer k-mesh moved barriers and reaction energies by under 0.01 eV on average (under 1%), and by 0.17 eV at most.", "Energies are electronic ones, extrapolated to no smearing, with no zero-point, thermal or entropy terms and no spin–orbit coupling. They hold for this slab and coverage, and the slab's size wasn't varied for this case."], "values": [{"quantity": "incorporation energy", "definition": "The change in energy as an adatom of As and one P atom of the top layer swap roles, which is negative where that is favoured. Each adatom is in the lowest place that was found near the site, other than those in which it enters the lattice, which can be lower. No path between the two was calculated.", "eV": {"r²SCAN+rVV10": -0.01, "HSE06-D3(BJ)": -0.02, "rev-vdW-DF2": 0.04, "RPBE": 0.0}, "agreement": "The slab's 3 methods with dispersion lie on both sides of zero, and span 0.06 eV."}], "notes": ["HSE06-D3(BJ)'s exact exchange is on VASP's coarser grid (PRECFOCK = Fast). "], "states": {"about": "All of these are r²SCAN+rVV10's, unless a key names another method. An atom's number is its place in the cell, and a bonded neighbour is any atom within about 1.3 times the sum of the covalent radii, which at a saddle can be a mere contact. An atom's moment is that within its Voronoi cell. A slab's gap and edges are those of the whole thin slab at its k-points, surface states and underside included, so they aren't the material's own. Those points omit Γ, so they can overstate even the slab's gap, and serve only to compare states. The dipole is the whole cell's, and is positive where its positive end is on top. Bader's charges are from VASP's smooth valence density, in basins that critic2 found, and in tests lay up to 0.23 e from those of our DFT code (about 6% of Si's, and 10% of H's). ", "each": [{"state": "As as an adatom", "formula": "In₃₀AsP₃₀H₁₂", "forms_relaxed_by_dft": 6, "bonded_neighbours_Å": {"As73": "P5 2.35, In2 3.01, In3 3.01", "P4": "In8 2.47, In7 2.52, In16 2.59"}, "bader_charges_e": {"As73": -0.21, "P4": -0.77}, "moments_muB": {"cell": 1.0, "As73": 0.72}, "gap_eV": {"r²SCAN+rVV10": 1.06, "HSE06-D3(BJ)": 1.48}, "band_edges_from_the_vacuum_eV": {"r²SCAN+rVV10": {"highest_filled": -5.47, "lowest_empty": -4.41}, "HSE06-D3(BJ)": {"highest_filled": -5.64, "lowest_empty": -4.16}}, "dipole_e_Å": -0.02, "positions_Å": "In2 4.30 -0.14 15.56; In3 8.19 -0.14 15.56; P4 2.01 4.02 15.98; P5 6.24 3.96 15.76; In7 0.00 5.38 15.32; In8 4.05 5.27 15.34; In16 2.07 2.84 13.68; As73 6.24 1.83 16.75"}, {"state": "As in the top layer, and the P atom that it displaced as an adatom nearby", "formula": "In₃₀AsP₃₀H₁₂", "forms_relaxed_by_dft": 8, "bonded_neighbours_Å": {"P73": "P6 2.17, In9 2.50, In7 2.72", "As4": "In7 2.58, In8 2.59, In16 2.68"}, "bader_charges_e": {"P73": -0.39, "As4": -0.6}, "moments_muB": {"cell": 1.0, "P73": 0.47, "P6": 0.31}, "gap_eV": {"r²SCAN+rVV10": 0.9, "HSE06-D3(BJ)": 1.39}, "band_edges_from_the_vacuum_eV": {"r²SCAN+rVV10": {"highest_filled": -5.4, "lowest_empty": -4.5}, "HSE06-D3(BJ)": {"highest_filled": -5.62, "lowest_empty": -4.23}}, "dipole_e_Å": -0.06, "positions_Å": "As4 2.23 4.13 16.18; P6 -1.63 3.75 16.01; In7 0.17 5.55 15.53; In8 4.32 5.42 15.38; In9 -4.22 5.71 15.56; In16 2.07 2.89 13.81; P73 -2.14 5.63 16.96"}]}, "run_times": ["relaxations with the learned potential PET-MAD and D3(BJ), 2 runs (73 atoms): 71 to 81 s each on 8 vCPUs (AMD EPYC, Intel Xeon).", "r²SCAN+rVV10 relaxation in VASP, with the learned potential PET-MAD choosing the steps, 14 runs (73 atoms): 1,166 to 8,197 s each on 32 vCPUs (AMD EPYC).", "r²SCAN+rVV10 single point in VASP, after a rough start in RPBE, 14 runs (73 atoms): 1,275 to 2,028 s each on 32 vCPUs (AMD EPYC, Intel Xeon).", "rev-vdW-DF2 single point in VASP, after a rough start in RPBE, 2 runs (73 atoms): 549 to 623 s each on 32 vCPUs (AMD EPYC, Intel Xeon).", "RPBE single point in VASP, after a rough start in RPBE, 2 runs (73 atoms): 562 to 566 s each on 32 vCPUs (AMD EPYC).", "HSE06-D3(BJ) single point in VASP, after a rough start in RPBE, 2 runs (73 atoms): 4,652 to 7,449 s each on 32 vCPUs (AMD EPYC, Intel Xeon)."]}